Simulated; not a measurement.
{"material": "C2/c Y₂SiO₅(20-1) on C2/c Nb₂O₅(001)", "family": "junctions of semiconductors and insulators", "design": {"substrate": "Nb2O5", "film": "Y2SiO5", "fit": 1}, "method": "One abrupt interface between two stoichiometric slabs in vacuum, at 0 K, with the film strained to the substrate. Indices are on the axes of each space group's standard setting. Each crystal was relaxed beforehand in r²SCAN+rVV10 in VASP. The learned potential PET-MAD ranked its faces and endings, and with D3 chose the arrangement, and but for magnetic metals and some other magnets set the film's thinning and inner displacements and each slab's far face, which DFT holds as they are. r²SCAN+rVV10 in our DFT code (PAW, 480 eV, dipole correction) relaxed up to 6 Å on each side of the interface, and the same atoms of each slab alone, for up to three pairs of endings. The values are those of the pair with the highest work of separation less the cost of its two cuts, which is the potential's less what the bare slabs gain in DFT. Band edges are those of the unstrained bulk crystals in HSE06, plus any spin–orbit shift from r²SCAN in VASP, lined up by the atoms' potentials in each slab's middle, and followed to the interface along any field there.", "check_against_measurements": {"summary": "The valence offsets were compared with published measurements on 103 pairs, whatever face was measured, and the conduction offsets on 40, many of them derived from measured gaps. They were 0.91 and 0.93 eV off (root mean square). Half of the valence offsets were within 0.38 eV, but 19 missed by over 1 eV, and the worst by 3.9 eV. Sorted afterwards, those with a face that is said to be made neutral by a partly filled plane, or with a warning of a field, did no better than predicting no change, and those with a gap of over 6 eV were about 1.2 eV off. The work and the dipole are unchecked. About a fifth of the library was added after this comparison: most of its magnets, ordered alloys and semimetals, every crystal of over 24 atoms, and those with Pr, Nd or a noble gas.", "properties": {"valence offset": {"bar": "missed, with a mean error in a change of 0.92 eV, against a bar of 0.35 and 1.76 for predicting no change", "least_change_taken_as_resolved": "0.95 eV"}, "conduction offset": {"bar": "missed, with a mean error in a change of 0.70 eV, against a bar of 0.35 and 1.42 for predicting no change", "least_change_taken_as_resolved": "0.95 eV"}}}, "known_limit": "Our DFT code often warns that a k-mesh, which is shifted off Γ, lacks the crystal's symmetry. For 107 bulk crystals with that warning, the HSE06 gaps were within 0.1 eV of VASP's. Its effect on the slabs is untested.", "warnings": ["Only those faces of Y₂SiO₅ that have small cells were tried, so it may have one of lower energy.", "Nothing tests how far the two crystals would react in time, or whether this interface could be grown. Other faces, endings or oxygen contents can give very different values."], "substrate": {"formula": "Nb2O5", "space_group": "C2/c", "lattice_lengths_A": [12.77, 4.868, 5.545], "face": "(001)", "cells_in_the_ending": 1, "outer_planes_before_relaxing": "O, O at 0.9 Å, Nb₂O at 1.5 Å, O at 2.2 Å", "on_the_relaxed_bare_face": "each element's outermost atom lies at a depth of 0.0 Å for O and 1.4 Å for Nb", "hse06_gap_eV": 4.11, "r2scan_rvv10_gap_without_spin_orbit_coupling_eV": 3.09, "spin_orbit_coupling_included": true, "bare_ionisation_energy_eV": 8.95, "bare_electron_affinity_eV": 4.84}, "film": {"formula": "Y2SiO5", "space_group": "C2/c", "lattice_lengths_A": [14.412, 6.704, 10.377], "face": "(20-1)", "cells_in_the_ending": 1, "outer_planes_before_relaxing": "O, YO at 1.0 Å, YSiO₂ at 1.5 Å, O at 1.6 Å", "on_the_relaxed_bare_face": "each element's outermost atom lies at a depth of 0.0 Å for O, 0.9 Å for Y and 1.1 Å for Si", "note": "The lattice lengths are the unstrained crystal's, and the bare levels the strained film's.", "hse06_gap_eV": 6.56, "r2scan_rvv10_gap_without_spin_orbit_coupling_eV": 5.42, "spin_orbit_coupling_included": true, "bare_ionisation_energy_eV": 7.42, "bare_electron_affinity_eV": 0.86}, "fit": "1 cell of Y₂SiO₅(20-1) on 2 of Nb₂O₅(001), with [010] along [1-10], in 62.2 Å² and 194 atoms; the film is strained by +2.2% and +1.6% in the plane and −1.1% along its normal", "values": {"valence_offset_eV": 0.06, "conduction_offset_eV": 2.51, "work_of_separation_J_per_m2": 1.71, "shortest_distance_across_A": 1.95, "interface_dipole_eV": -1.47, "alignment": "between types I and II, as the two valence edges are nearly level"}, "standard_errors": {}, "definitions": {"valence_offset_eV": "The film's valence edge less the substrate's.", "conduction_offset_eV": "The film's conduction edge less the substrate's.", "work_of_separation_J_per_m2": "The energy to part the interface into two relaxed slabs, with the film still strained.", "shortest_distance_across_A": "The shortest distance between an atom of the substrate and one of the film.", "interface_dipole_eV": "How far joining raises the film's levels against the substrate's, from where a common vacuum level puts them."}, "search": ["the learned potential PET-MAD, with D3's dispersion, relaxed 32 placings, and has a work of separation of 1.73 J/m² for this one", "Nb₂O₅ ends, before relaxing and in one cell of its face, in O, O at 0.9 Å, Nb₂O at 1.5 Å, O at 2.2 Å", "Y₂SiO₅ ends, before relaxing and in one cell of its face, in O, YO at 1.0 Å, YSiO₂ at 1.5 Å, O at 1.6 Å"], "other_endings": [], "bonding": "shortest distance across 1.95 Å (O–Nb, the film's atom first); contacts within 1.17 times their covalent radii and 0.7 Å of both atoms' shortest: O–Nb 3.2 per nm² at 1.95–1.99 Å, Y–O 8.0 per nm² at 2.22–2.98 Å", "structure": {"cell_A": [[2.434, 6.385, 0.0], [-7.302, 6.385, 0.0], [0.0, 0.0, 53.76]], "symbols": "O O Nb O Nb O O O O Nb O Nb O O O O Nb O Nb O O O O Nb O Nb O O O O Nb O Nb O O O O Nb O Nb O O O O Nb O Nb O O O O Nb O Nb O O O O Nb O Nb O O O O Nb O Nb O O O O Nb O Nb O O O O Nb O Nb O O O O Nb O Nb O O O O Nb O Nb O O O O Y O Si Y O O O O Y Si O Y O O O O Y O Si Y O O O O Y Si O Y O O O O Y O Si Y O O O O Y Si O Y O O O O Y O Si Y O O O O Y Si O Y O O O O Y O Si Y O O O O Y Si O Y O O O O Y O Si Y O O O O Y Si O Y O O", "substrate_atoms": 98, "positions_from_the_learned_potential_A": [[-2.63, 6.71, 6.94], [-5.02, 7.81, 7.88], [-3.57, 6.46, 8.33], [0.84, 4.54, 8.09], [-6.08, 9.13, 8.68], [-0.36, 1.91, 9.24], [-2.13, 5.8, 9.64], [-5.17, 9.39, 10.18], [-4.55, 6.79, 10.59], [-1.18, 5.74, 11.2], [-0.5, 3.96, 11.17], [-3.62, 8.52, 11.27], [0.35, 1.17, 11.9], [-5.15, 11.44, 12.41], [-4.59, 8.55, 12.77], [-0.35, 6.04, 13.28], [1.18, 5.02, 13.92], [0.49, 3.24, 13.93], [-6.13, 7.84, 13.93], [-2.79, 6.82, 14.58], [-4.59, 10.7, 15.09], [-5.14, 7.83, 15.44], [0.35, 5.32, 15.95], [-1.18, 4.3, 16.6], [-0.49, 2.52, 16.61], [-3.61, 7.12, 16.61], [-2.08, 6.1, 17.26], [-5.14, 9.98, 17.77], [-4.59, 7.11, 18.12], [-0.35, 4.6, 18.63], [1.18, 3.58, 19.28], [0.49, 1.8, 19.28], [-6.13, 6.4, 19.29], [-5.22, 11.77, 19.94], [-4.62, 9.25, 20.51], [-5.13, 6.41, 20.79], [0.34, 3.9, 21.33], [-3.63, 9.29, 22.01], [-2.9, 7.49, 22.01], [1.23, 5.72, 22.01], [-4.54, 11.09, 22.58], [-5.03, 8.52, 23.33], [0.22, 5.72, 23.54], [-0.37, 3.17, 24.0], [-6.2, 8.64, 24.71], [-6.89, 6.87, 24.52], [-1.31, 5.06, 24.71], [-5.11, 10.45, 25.21], [-0.41, 4.65, 26.28], [-0.2, 0.32, 6.94], [-0.16, 7.81, 7.88], [1.3, 6.46, 8.33], [-4.03, 4.54, 8.09], [-1.21, 9.13, 8.68], [-2.79, 8.3, 9.24], [-4.56, 12.18, 9.64], [-2.74, 3.0, 10.18], [0.32, 6.79, 10.59], [-6.05, 5.74, 11.2], [-2.93, 10.35, 11.17], [-1.18, 2.14, 11.27], [-2.08, 7.55, 11.9], [-2.71, 5.05, 12.41], [-2.16, 2.17, 12.77], [-5.22, 6.04, 13.28], [-3.69, 5.02, 13.92], [-1.95, 9.63, 13.93], [-1.26, 7.84, 13.93], [-0.35, 0.44, 14.58], [-2.16, 4.31, 15.09], [-0.28, 7.83, 15.44], [-4.52, 5.32, 15.95], [-3.61, 10.69, 16.6], [-2.92, 8.91, 16.61], [1.26, 7.12, 16.61], [-6.95, 6.1, 17.26], [-2.71, 3.59, 17.77], [0.28, 7.11, 18.12], [-5.22, 4.6, 18.63], [-3.69, 3.58, 19.28], [-1.95, 8.19, 19.28], [-1.26, 6.4, 19.29], [-2.79, 5.38, 19.94], [-2.16, 2.89, 20.45], [-0.3, 6.38, 20.81], [-2.1, 10.26, 21.33], [-1.18, 2.91, 21.96], [-0.52, 1.1, 21.94], [-3.57, 5.72, 21.91], [-2.07, 4.68, 22.63], [-0.29, 8.47, 23.12], [-4.57, 5.72, 23.4], [-2.75, 9.61, 24.1], [-1.18, 8.66, 24.64], [-2.07, 6.81, 24.99], [-3.61, 11.52, 24.62], [-2.82, 4.01, 25.13], [-5.13, 5.66, 26.05], [-4.75, 4.99, 46.82], [-1.07, 3.05, 46.32], [0.24, 4.81, 45.91], [-1.89, 5.63, 45.91], [-5.6, 5.71, 45.68], [-3.14, 3.8, 45.75], [-2.15, 8.36, 45.51], [-4.83, 11.97, 45.84], [0.03, 6.82, 44.91], [-5.18, 4.76, 44.37], [-4.13, 9.3, 44.87], [-1.62, 6.93, 44.95], [-5.33, 7.27, 45.18], [-0.47, 1.58, 44.82], [0.97, 3.44, 44.45], [-2.22, 2.96, 43.81], [-2.3, 6.6, 43.51], [-4.26, 8.86, 42.84], [-4.48, 6.45, 42.71], [0.34, 1.26, 42.56], [-2.48, 3.31, 42.26], [1.01, 3.43, 42.2], [0.98, 5.7, 42.07], [-3.67, 4.4, 42.01], [-3.72, 11.76, 41.61], [-1.11, 3.95, 41.66], [-1.19, 6.25, 41.54], [2.34, 6.42, 41.52], [-0.54, 8.44, 41.31], [-2.98, 9.56, 41.16], [-3.22, 7.18, 40.94], [-5.15, 9.66, 40.29], [-0.4, 0.57, 40.02], [-1.04, 6.37, 39.36], [-2.08, 1.93, 39.14], [-2.23, 9.06, 38.99], [-5.72, 9.45, 38.79], [-3.2, 6.98, 38.76], [-4.79, 5.32, 38.65], [-0.05, 3.06, 38.68], [-2.59, 3.94, 38.13], [-5.15, 8.06, 38.16], [-6.74, 6.39, 38.05], [-4.22, 3.93, 38.02], [-5.27, 10.7, 37.82], [-0.55, 5.07, 37.66], [0.84, 7.01, 37.44], [-2.23, 6.42, 36.78], [-2.35, 10.11, 36.52], [-6.71, 6.2, 35.86], [-4.52, 10.2, 35.64], [0.35, 4.95, 35.49], [-2.53, 6.96, 35.28], [0.99, 7.14, 35.26], [-1.52, 3.05, 35.15], [-3.78, 8.01, 35.2], [-6.23, 9.05, 34.61], [-1.18, 7.63, 34.66], [-3.69, 3.54, 34.54], [-0.17, 3.71, 34.52], [-3.05, 5.73, 34.31], [-5.49, 6.85, 34.16], [-3.29, 10.85, 33.94], [-0.35, 0.56, 33.29], [-0.47, 4.24, 33.02], [-3.54, 3.66, 32.36], [-2.15, 5.6, 32.14], [-4.74, 6.35, 31.98], [1.5, 6.69, 31.8], [-3.28, 10.67, 31.74], [-4.82, 8.95, 31.58], [-0.12, 6.78, 31.74], [-2.63, 7.51, 31.09], [-5.29, 11.64, 31.26], [0.48, 3.59, 31.08], [-4.25, 7.57, 30.95], [-0.4, 1.49, 30.79], [-0.64, 8.73, 30.7], [-1.61, 4.29, 30.47], [-2.33, 9.94, 29.88], [-4.75, 7.41, 29.39], [0.5, 3.37, 28.87], [0.36, 1.09, 28.65], [-2.19, 2.22, 28.59], [-2.61, 10.55, 28.4], [-1.53, 4.39, 28.28], [-1.58, 6.72, 27.99], [-3.84, 11.64, 28.54], [1.07, 6.3, 27.84], [-3.65, 4.91, 28.0], [-3.74, 7.11, 27.34], [-0.14, 7.37, 27.59], [-3.24, 9.37, 27.44], [-5.45, 10.57, 27.38], [-5.81, 8.29, 26.65], [-0.07, 7.99, 26.11]], "relaxed_positions_A": [[-2.63, 6.71, 6.94], [-5.02, 7.81, 7.88], [-3.57, 6.46, 8.33], [0.84, 4.54, 8.09], [-6.08, 9.13, 8.68], [-0.36, 1.91, 9.24], [-2.13, 5.8, 9.64], [-5.17, 9.39, 10.18], [-4.55, 6.79, 10.59], [-1.18, 5.74, 11.2], [-0.5, 3.96, 11.17], [-3.62, 8.52, 11.27], [0.35, 1.17, 11.9], [-5.15, 11.44, 12.41], [-4.59, 8.55, 12.77], [-0.35, 6.04, 13.28], [1.18, 5.02, 13.92], [0.49, 3.24, 13.93], [-6.13, 7.84, 13.93], [-2.79, 6.82, 14.58], [-4.59, 10.7, 15.09], [-5.14, 7.83, 15.44], [0.35, 5.32, 15.95], [-1.18, 4.3, 16.6], [-0.49, 2.52, 16.61], [-3.61, 7.12, 16.61], [-2.08, 6.1, 17.26], [-5.14, 9.98, 17.77], [-4.59, 7.11, 18.12], [-0.35, 4.6, 18.63], [1.18, 3.58, 19.28], [0.49, 1.8, 19.28], [-6.13, 6.4, 19.29], [-5.22, 11.77, 19.94], [-4.62, 9.24, 20.51], [-5.12, 6.41, 20.78], [0.35, 3.89, 21.32], [-3.63, 9.28, 22.01], [-2.88, 7.49, 21.98], [1.24, 5.71, 22.0], [-4.54, 11.08, 22.57], [-5.01, 8.51, 23.32], [0.22, 5.71, 23.52], [-0.37, 3.17, 23.98], [-6.19, 8.63, 24.7], [-6.89, 6.87, 24.49], [-1.31, 5.03, 24.71], [-5.11, 10.44, 25.21], [-0.41, 4.63, 26.26], [-0.2, 0.32, 6.94], [-0.16, 7.81, 7.88], [1.3, 6.46, 8.33], [-4.03, 4.54, 8.09], [-1.21, 9.13, 8.68], [-2.79, 8.3, 9.24], [-4.56, 12.18, 9.64], [-2.74, 3.0, 10.18], [0.32, 6.79, 10.59], [-6.05, 5.74, 11.2], [-2.93, 10.35, 11.17], [-1.18, 2.14, 11.27], [-2.08, 7.55, 11.9], [-2.71, 5.05, 12.41], [-2.16, 2.17, 12.77], [-5.22, 6.04, 13.28], [-3.69, 5.02, 13.92], [-1.95, 9.63, 13.93], [-1.26, 7.84, 13.93], [-0.35, 0.44, 14.58], [-2.16, 4.31, 15.09], [-0.28, 7.83, 15.44], [-4.52, 5.32, 15.95], [-3.61, 10.69, 16.6], [-2.92, 8.91, 16.61], [1.26, 7.12, 16.61], [-6.95, 6.1, 17.26], [-2.71, 3.59, 17.77], [0.28, 7.11, 18.12], [-5.22, 4.6, 18.63], [-3.69, 3.58, 19.28], [-1.95, 8.19, 19.28], [-1.26, 6.4, 19.29], [-2.79, 5.38, 19.94], [-2.16, 2.89, 20.45], [-0.29, 6.39, 20.8], [-2.1, 10.26, 21.32], [-1.17, 2.89, 21.95], [-0.51, 1.1, 21.92], [-3.56, 5.71, 21.91], [-2.07, 4.67, 22.61], [-0.27, 8.46, 23.11], [-4.57, 5.73, 23.4], [-2.75, 9.61, 24.07], [-1.18, 8.65, 24.63], [-2.06, 6.79, 24.94], [-3.61, 11.52, 24.61], [-2.82, 4.0, 25.11], [-5.15, 5.66, 26.05], [-4.75, 4.99, 46.83], [-1.07, 3.06, 46.33], [0.24, 4.81, 45.91], [-1.9, 5.64, 45.92], [-5.61, 5.71, 45.69], [-3.14, 3.8, 45.75], [-2.15, 8.37, 45.52], [-4.83, 11.98, 45.85], [0.02, 6.82, 44.92], [-5.18, 4.76, 44.38], [-4.14, 9.3, 44.87], [-1.62, 6.93, 44.96], [-5.33, 7.27, 45.19], [-0.48, 1.58, 44.83], [0.96, 3.44, 44.45], [-2.22, 2.96, 43.82], [-2.31, 6.61, 43.52], [-4.26, 8.86, 42.85], [-4.48, 6.45, 42.71], [0.34, 1.26, 42.57], [-2.49, 3.32, 42.27], [1.0, 3.43, 42.2], [0.98, 5.7, 42.08], [-3.67, 4.4, 42.02], [-3.73, 11.76, 41.62], [-1.12, 3.95, 41.66], [-1.19, 6.25, 41.55], [2.33, 6.43, 41.53], [-0.55, 8.44, 41.32], [-2.99, 9.56, 41.17], [-3.23, 7.18, 40.95], [-5.15, 9.66, 40.3], [-0.4, 0.57, 40.03], [-1.04, 6.37, 39.37], [-2.08, 1.93, 39.15], [-2.24, 9.06, 38.99], [-5.72, 9.45, 38.79], [-3.21, 6.98, 38.77], [-4.8, 5.32, 38.66], [-0.05, 3.06, 38.69], [-2.59, 3.95, 38.14], [-5.15, 8.06, 38.17], [-6.74, 6.4, 38.06], [-4.22, 3.93, 38.03], [-5.28, 10.7, 37.83], [-0.56, 5.07, 37.67], [0.84, 7.01, 37.45], [-2.24, 6.43, 36.79], [-2.36, 10.11, 36.52], [-6.72, 6.2, 35.87], [-4.52, 10.21, 35.65], [0.34, 4.95, 35.5], [-2.54, 6.96, 35.29], [0.98, 7.14, 35.27], [-1.52, 3.05, 35.16], [-3.78, 8.01, 35.2], [-6.23, 9.05, 34.62], [-1.19, 7.63, 34.66], [-3.69, 3.54, 34.55], [-0.17, 3.72, 34.53], [-3.05, 5.73, 34.32], [-5.49, 6.85, 34.17], [-3.3, 10.86, 33.95], [-0.35, 0.57, 33.3], [-0.47, 4.25, 33.03], [-3.54, 3.66, 32.37], [-2.15, 5.6, 32.15], [-4.74, 6.35, 31.99], [1.5, 6.69, 31.81], [-3.29, 10.67, 31.76], [-4.83, 8.96, 31.58], [-0.12, 6.77, 31.74], [-2.63, 7.51, 31.09], [-5.29, 11.64, 31.25], [0.48, 3.6, 31.1], [-4.26, 7.57, 30.96], [-0.4, 1.5, 30.81], [-0.64, 8.73, 30.71], [-1.61, 4.29, 30.47], [-2.33, 9.94, 29.89], [-4.75, 7.41, 29.41], [0.5, 3.37, 28.87], [0.35, 1.09, 28.68], [-2.18, 2.22, 28.6], [-2.61, 10.55, 28.41], [-1.53, 4.39, 28.3], [-1.58, 6.72, 27.97], [-3.84, 11.64, 28.54], [1.07, 6.3, 27.83], [-3.65, 4.9, 27.99], [-3.76, 7.11, 27.37], [-0.14, 7.38, 27.59], [-3.24, 9.37, 27.44], [-5.44, 10.56, 27.39], [-5.82, 8.29, 26.63], [-0.07, 8.0, 26.1]], "largest_force_eV_per_A": 0.065}, "run_times": ["structure search with the learned potential PET-MAD and D3 (194 atoms): 544 s on 16 vCPUs (Intel Xeon).", "r²SCAN+rVV10 potentials and edges of a bulk crystal in our DFT code, 2 runs (14 to 32 atoms): 8 to 22 s each on 16 vCPUs (Intel Xeon).", "HSE06 band edges of a bulk crystal in our DFT code (14 atoms): 19 s on 16 vCPUs (Intel Xeon).", "HSE06 band edges of a bulk crystal in our DFT code (32 atoms): 7 s on 60 vCPUs (AMD EPYC).", "r²SCAN+rVV10 relaxation of a slab in our DFT code, 3 runs (96 to 194 atoms): 57 to 440 s each on 16 vCPUs (AMD EPYC).", "r²SCAN+rVV10 single point of a slab in our DFT code, 3 runs (96 to 194 atoms): 57 to 342 s each on 16 vCPUs (AMD EPYC)."]}